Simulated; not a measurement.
{"series": "Selective deposition: HfCp(NMe₂)₃ [(cyclopentadienyl)tris(dimethylamido)hafnium] on a layer of nPrCOOH [butanoic acid] on each surface", "what_changes": "the surface", "about": "These values are gathered from the members' own records, and the series may have further members that aren't given here. A pair of members is compared in the methods that have both. The methods disagree on it if two put it in opposite orders, each by more than any stated margin, and it's otherwise too close to tell if one is within that margin. Signs are counted likewise. A percentage is null where the mean size is within the margin. Agreement between methods doesn't show that they're right.", "quantities": [{"quantity": "the whole precursor's adsorption energy on the full layer, in eV", "methods_and_checks": ["Plane-wave PAW DFT on slabs in the DFT code. Learned potentials proposed the structures, r²SCAN+rVV10 converged them, and any other method is a single point on those. Energies have no zero-point terms. Each member has the fastest of its searched reactions, by transition-state theory at 250 °C and 10 Pa, so the sort can change along the series. A product can fall back until its by-product leaves, or until a further step uses it up, which is assumed to take a second. An H atom that splits off an arriving molecule on a metal is assumed not to return. The layer is one packing in a small periodic cell, on an ideal slab, and a missing molecule repeats in every cell. A real layer has a range of gaps, and boundaries and dirt, and can spread aside to make room. A co-reactant can also change it, as by hydrolysing a silane's remaining ligands. So these numbers don't say whether a real film grows. No barrier in a layer has been checked against a measurement. Forty cases on layers were searched again, from another seed and with twice the effort. In r²SCAN+rVV10, 76 bound states moved by 0.06 eV on average (5% of the binding), and three were lower by 0.2 to 0.9 eV. 126 reactions' tops moved by 0.15 eV (13% of their mean distance from the gas's level): 12 were lower by 0.2 to 1.3 eV, and 14 higher by 0.2 to 1.0. So the fastest rate at 250 °C moved over a hundredfold on 17 of 75 faces. Both searches share their potentials and their rules for sites, and can miss the same path. These are calculated steps on ideal slabs, and no forecast of whether or where a film grows, even where the methods agree. A rule that we built on such steps called 22 of 50 published cases of selective deposition rightly (44%), where always saying “no selectivity” gets 25."], "members": [{"member": "amorphous HfO₂ with 6.7 OH per nm²", "r²SCAN+rVV10": -0.79, "rev-vdW-DF2": -0.64, "optB88-vdW": -1.07, "HSE06-D3(BJ)": -0.77, "ωB97M-V": -0.97}, {"member": "amorphous SiO₂ with 4.1 OH per nm²", "r²SCAN+rVV10": -0.84, "rev-vdW-DF2": -0.79, "optB88-vdW": -1.2, "HSE06-D3(BJ)": -0.9, "ωB97M-V": -0.97}, {"member": "amorphous Si₃N₄ with 4.3 NH₂ and 4.3 NH per nm²", "r²SCAN+rVV10": -0.88, "rev-vdW-DF2": -0.78, "optB88-vdW": -1.17, "HSE06-D3(BJ)": -0.86, "ωB97M-V": -1.02}, {"member": "bare W(110)", "r²SCAN+rVV10": -1.04, "rev-vdW-DF2": -0.88, "optB88-vdW": -1.33}]}, {"quantity": "the energy of the fastest reaction's top on the full layer, from the reactants, in eV", "methods_and_checks": ["Plane-wave PAW DFT on slabs in the DFT code. Learned potentials proposed the structures, r²SCAN+rVV10 converged them, and any other method is a single point on those. Energies have no zero-point terms. Each member has the fastest of its searched reactions, by transition-state theory at 250 °C and 10 Pa, so the sort can change along the series. A product can fall back until its by-product leaves, or until a further step uses it up, which is assumed to take a second. An H atom that splits off an arriving molecule on a metal is assumed not to return. The layer is one packing in a small periodic cell, on an ideal slab, and a missing molecule repeats in every cell. A real layer has a range of gaps, and boundaries and dirt, and can spread aside to make room. A co-reactant can also change it, as by hydrolysing a silane's remaining ligands. So these numbers don't say whether a real film grows. No barrier in a layer has been checked against a measurement. Forty cases on layers were searched again, from another seed and with twice the effort. In r²SCAN+rVV10, 76 bound states moved by 0.06 eV on average (5% of the binding), and three were lower by 0.2 to 0.9 eV. 126 reactions' tops moved by 0.15 eV (13% of their mean distance from the gas's level): 12 were lower by 0.2 to 1.3 eV, and 14 higher by 0.2 to 1.0. So the fastest rate at 250 °C moved over a hundredfold on 17 of 75 faces. Both searches share their potentials and their rules for sites, and can miss the same path. These are calculated steps on ideal slabs, and no forecast of whether or where a film grows, even where the methods agree. A rule that we built on such steps called 22 of 50 published cases of selective deposition rightly (44%), where always saying “no selectivity” gets 25."], "members": [{"member": "amorphous HfO₂ with 6.7 OH per nm²", "note": "[C₄H₇O₂]* + HfCp(NMe₂)₃ → NMe₂* + [C₄H₇O₂]Hf(C₅H₅)(NMe₂)₂*, where the inhibitor's group is in square brackets. Its top is a constrained structure, and no saddle.", "r²SCAN+rVV10": 3.23, "rev-vdW-DF2": 3.64, "optB88-vdW": 3.13, "HSE06-D3(BJ)": 3.54, "ωB97M-V": 2.73}, {"member": "amorphous SiO₂ with 4.1 OH per nm²", "note": "O–H* + HfCp(NMe₂)₃ → O–Hf(C₅H₅)(NMe₂)₂* + HNMe₂. Its top is a constrained structure, and no saddle.", "r²SCAN+rVV10": 0.21, "rev-vdW-DF2": 0.5, "optB88-vdW": -0.12, "HSE06-D3(BJ)": 0.42, "ωB97M-V": -0.19}, {"member": "amorphous Si₃N₄ with 4.3 NH₂ and 4.3 NH per nm²", "note": "N–H* + HfCp(NMe₂)₃ → N–Hf(C₅H₅)(NMe₂)₂* + HNMe₂. Its top is a constrained structure, and no saddle.", "r²SCAN+rVV10": 4.67, "rev-vdW-DF2": 5.1, "optB88-vdW": 4.74, "HSE06-D3(BJ)": 4.96, "ωB97M-V": 4.33}, {"member": "bare W(110)", "note": "HfCp(NMe₂)₃ → C₁₁H₂₂HfN₃* + H*, by C–H scission. Its product has a HfC₁₁H₂₂N₃ with no bond to the face or the layer. Whether that would stay wasn't calculated.", "r²SCAN+rVV10": -0.04, "rev-vdW-DF2": 0.18, "optB88-vdW": -0.24}]}, {"quantity": "the whole precursor's adsorption energy on the layer with one molecule missing, in eV", "methods_and_checks": ["Plane-wave PAW DFT on slabs in the DFT code. Learned potentials proposed the structures, r²SCAN+rVV10 converged them, and any other method is a single point on those. Energies have no zero-point terms. Each member has the fastest of its searched reactions, by transition-state theory at 250 °C and 10 Pa, so the sort can change along the series. A product can fall back until its by-product leaves, or until a further step uses it up, which is assumed to take a second. An H atom that splits off an arriving molecule on a metal is assumed not to return. The layer is one packing in a small periodic cell, on an ideal slab, and a missing molecule repeats in every cell. A real layer has a range of gaps, and boundaries and dirt, and can spread aside to make room. A co-reactant can also change it, as by hydrolysing a silane's remaining ligands. So these numbers don't say whether a real film grows. No barrier in a layer has been checked against a measurement. Forty cases on layers were searched again, from another seed and with twice the effort. In r²SCAN+rVV10, 76 bound states moved by 0.06 eV on average (5% of the binding), and three were lower by 0.2 to 0.9 eV. 126 reactions' tops moved by 0.15 eV (13% of their mean distance from the gas's level): 12 were lower by 0.2 to 1.3 eV, and 14 higher by 0.2 to 1.0. So the fastest rate at 250 °C moved over a hundredfold on 17 of 75 faces. Both searches share their potentials and their rules for sites, and can miss the same path. These are calculated steps on ideal slabs, and no forecast of whether or where a film grows, even where the methods agree. A rule that we built on such steps called 22 of 50 published cases of selective deposition rightly (44%), where always saying “no selectivity” gets 25."], "members": [{"member": "amorphous HfO₂ with 6.7 OH per nm²", "r²SCAN+rVV10": -0.98, "rev-vdW-DF2": -0.81, "optB88-vdW": -1.26, "HSE06-D3(BJ)": -0.97, "ωB97M-V": -1.16}, {"member": "amorphous SiO₂ with 4.1 OH per nm²", "r²SCAN+rVV10": -1.21, "rev-vdW-DF2": -1.1, "optB88-vdW": -1.55, "HSE06-D3(BJ)": -1.2, "ωB97M-V": -1.31}, {"member": "amorphous Si₃N₄ with 4.3 NH₂ and 4.3 NH per nm²", "r²SCAN+rVV10": -0.88, "rev-vdW-DF2": -0.74, "optB88-vdW": -1.13, "HSE06-D3(BJ)": -0.84, "ωB97M-V": -1.04}, {"member": "bare W(110)", "r²SCAN+rVV10": -1.78, "rev-vdW-DF2": -1.39, "optB88-vdW": -1.57}]}, {"quantity": "the energy of the fastest reaction's top on the layer with one molecule missing, from the reactants, in eV", "methods_and_checks": ["Plane-wave PAW DFT on slabs in the DFT code. Learned potentials proposed the structures, r²SCAN+rVV10 converged them, and any other method is a single point on those. Energies have no zero-point terms. Each member has the fastest of its searched reactions, by transition-state theory at 250 °C and 10 Pa, so the sort can change along the series. A product can fall back until its by-product leaves, or until a further step uses it up, which is assumed to take a second. An H atom that splits off an arriving molecule on a metal is assumed not to return. The layer is one packing in a small periodic cell, on an ideal slab, and a missing molecule repeats in every cell. A real layer has a range of gaps, and boundaries and dirt, and can spread aside to make room. A co-reactant can also change it, as by hydrolysing a silane's remaining ligands. So these numbers don't say whether a real film grows. No barrier in a layer has been checked against a measurement. Forty cases on layers were searched again, from another seed and with twice the effort. In r²SCAN+rVV10, 76 bound states moved by 0.06 eV on average (5% of the binding), and three were lower by 0.2 to 0.9 eV. 126 reactions' tops moved by 0.15 eV (13% of their mean distance from the gas's level): 12 were lower by 0.2 to 1.3 eV, and 14 higher by 0.2 to 1.0. So the fastest rate at 250 °C moved over a hundredfold on 17 of 75 faces. Both searches share their potentials and their rules for sites, and can miss the same path. These are calculated steps on ideal slabs, and no forecast of whether or where a film grows, even where the methods agree. A rule that we built on such steps called 22 of 50 published cases of selective deposition rightly (44%), where always saying “no selectivity” gets 25."], "members": [{"member": "amorphous HfO₂ with 6.7 OH per nm²", "note": "O–H* + HfCp(NMe₂)₃ → O–Hf(C₅H₅)(NMe₂)₂* + HNMe₂. Somewhere on its path other bonds changed too, or an inhibitor was pushed up.", "r²SCAN+rVV10": 0.91, "rev-vdW-DF2": 1.12, "optB88-vdW": 0.61, "HSE06-D3(BJ)": 1.01, "ωB97M-V": 0.78}, {"member": "amorphous SiO₂ with 4.1 OH per nm²", "note": "O–H* + HfCp(NMe₂)₃ → O–Hf(C₅H₅)(NMe₂)₂* + HNMe₂. Its top is a constrained structure, and no saddle.", "r²SCAN+rVV10": -1.44, "rev-vdW-DF2": -1.35, "optB88-vdW": -1.79, "HSE06-D3(BJ)": -1.44, "ωB97M-V": -1.49}, {"member": "bare W(110)", "note": "HfCp(NMe₂)₃ → C₁₁H₂₂HfN₃* + H*, by C–H scission.", "r²SCAN+rVV10": -0.76, "rev-vdW-DF2": -0.47, "optB88-vdW": -0.78}]}]}